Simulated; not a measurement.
{"title": "A molecule breaks one of a surface atom's bonds (the etchant: HCl; the proton's relay: none; the surface: Ge(111), with one Cl on each top Ge atom; the site: 1; the bond: to *Ge (a back bond); the atom's end groups: Cl₂; the atom's bonds to the solid: 2; the earlier steps: 1 × Cl₂)", "sort": "a molecule breaks one of a surface atom's bonds", "series": [{"series": "A molecule breaks one of a surface atom's bonds (the proton's relay: none; the surface: Ge(111), with one Cl on each top Ge atom; the site: 1; the bond: to *Ge (a back bond); the atom's end groups: Cl₂; the atom's bonds to the solid: 2; the earlier steps: 1 × Cl₂)", "what_changes": "the etchant", "here": "HCl"}, {"series": "A molecule breaks one of a surface atom's bonds (the etchant: HCl; the proton's relay: none; the atom's end groups: Cl₂; the atom's bonds to the solid: 2; the earlier steps: 1 × Cl₂; the kind of bond: one to the solid)", "what_changes": "the surface and its site, and where an atom has unlike bonds the one that breaks", "here": "Ge(111), with one Cl on each top Ge atom; site 1; (*Ge)₂GeCl₂; bond to *Ge (a back bond)"}, {"series": "A molecule breaks one of a surface atom's bonds (the etchant: HCl; the proton's relay: none; the surface: Ge(111), with one Cl on each top Ge atom; the site: 1; the atom's end groups at first: Cl; the kind of bond: one to the solid; the earlier steps' gas: Cl₂)", "what_changes": "the number of earlier steps on that atom", "here": "1, (*Ge)₂GeCl₂, bond to *Ge (a back bond)"}, {"series": "A molecule breaks one of a surface atom's bonds (the etchant: HX; the proton's relay: none; the surface: Ge(111), with one X on each top Ge atom; the site: 1; the bond: to *Ge (a back bond); the atom's end groups: X₂; the atom's bonds to the solid: 2; the earlier steps: 1 × X₂)", "what_changes": "the halogen X", "here": "Cl"}], "method": "The structures were to be converged with r²SCAN+rVV10 on a slab, in the DFT code, after any search for them with a learned potential.", "no_result": "The step wasn't searched, since the product of the earlier step (*Ge)₃GeCl + Cl₂(g) → (*Ge)₂GeCl₂ + *GeCl rearranged as it relaxed. ", "run_times": ["search for the lowest product with the learned potential PET-MAD and D3(BJ), 2 runs (74 atoms): 230 to 250 s each on 16 vCPUs (AMD EPYC).", "r²SCAN+rVV10 relaxation, with the learned potential PET-MAD choosing the steps, 3 runs (72 to 74 atoms): 84 to 90 s each on 16 vCPUs (AMD EPYC, Intel Xeon).", "r²SCAN+rVV10 single point, with a search for lower electronic states, 3 runs (72 to 74 atoms): 91 to 204 s each on 16 vCPUs (AMD EPYC, Intel Xeon).", "r²SCAN+rVV10 relaxation of a molecule in the DFT code, with the learned potential PET-MAD choosing the steps (2 atoms): 10 s on 8 vCPUs (AMD EPYC).", "r²SCAN+rVV10 single point of a molecule in the DFT code, with a search for lower electronic states (2 atoms): 13 s on 8 vCPUs (AMD EPYC)."]}